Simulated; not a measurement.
{"formula": "CePt3Be2", "space_group": "P6/mmm", "property": "orbital make-up of the electronic states", "method": {"name": "r²SCAN, with Löwdin's projections of the states", "program": "our DFT code", "known_error": "In our tests on 61 crystals, our DFT code and VASP agreed within 0.05 eV on a centre and 1 point on a share nine times in ten, but another choice of orbitals often changes a share by 10 to 60% of itself, and typically moves a centre by 0.1 eV, or by 0.3 for an early metal's d and 0.7 for a metal's p."}, "notes": ["Our DFT code projects the states on free atoms' orbitals, made orthogonal by Löwdin's method, and our own script averages over energy, so counts and shares are approximate.", "A shell's centre is the mean energy of the middle 80% of its filled states, over all its element's atoms, and its marks are the means around their 10% and 90% points. Its count includes its share of the bonds, so a formally empty shell has one too.", "Energies are from the Fermi level, and states are counted down to −12 eV, or −17 for Ce 5d. A shell may have gaps between its marks, so its centre is a mean and needn't be a level. Weight in a distant band can pull a mark far out, and the centre too.", "Densities of states are of both spins, and are converged to about 5%, except beside narrow peaks and in dips. Those at the Fermi level are averaged over about 0.1 eV, so beside a steep edge they take in its tail.", "The rest of the states lies in shells that aren't named, such as most elements' outer s, or in no orbital, as between the atoms. Most metals' empty p shells aren't projected on, so their neighbours' counts and shares take in part of that weight.", "The d shell of Ce is wide enough to take in part of the neighbours' states, so its weight in the filled states and at the Fermi level can be too high.", "These states are calculated without spin–orbit coupling, which would split Ce 4f and Pt 5d.", "The remaining notes are on the crystal's structure and ground state.", "r²SCAN leaves the 4f electron of trivalent Ce at the Fermi level, which can make an insulator a metal. A partly filled 4f shell has several states in r²SCAN, and a calculation can end in one that is up to 0.1 eV per atom above the lowest.", "r²SCAN can give a metal moments that are too large, or that the real one lacks, and can choose the wrong order."], "structure": {"cell": {"a": 5.495, "c": 3.532}, "sites": [["Ce", "1a", 0, 0, 0], ["Pt", "3g", 0.5, 0, 0.5], ["Be", "2c", "1/3", "2/3", 0]], "relaxed_in": "r²SCAN", "starting_structure": "a guess, made by putting other elements into another crystal's structure, and relaxing or resizing it with learned potentials"}, "values": {"filled_shells": {"Ce 5d": {"electrons_per_atom": 2.0, "centre_eV": -3.37, "lower_mark_eV": -6.6, "upper_mark_eV": -0.5}, "Ce 4f": {"electrons_per_atom": 1.2, "centre_eV": -0.46, "lower_mark_eV": -2.7, "upper_mark_eV": -0.1}, "Pt 5d": {"electrons_per_atom": 8.8, "centre_eV": -4.06, "lower_mark_eV": -6.1, "upper_mark_eV": -2.2}}, "states_at_the_fermi_level_per_eV_per_atom": 0.41, "mean_states_per_eV_per_atom_in_ranges_from_the_fermi_level": {"−1.5 to 0 eV": 0.44, "−0.3 to 0 eV": 0.59, "0 to 0.3 eV": 0.35, "0 to 1.5 eV": 1.12}, "shares_at_the_fermi_level_percent": {"Ce 4f": 36, "Pt 5d": 19, "Ce 5d": 12, "the rest": 33}, "states_at_the_fermi_level_per_eV_per_atom_of_its_element": {"Ce 5d": 0.3, "Ce 4f": 0.9, "Pt 5d": 0.16}}, "ground_state": {"method": "r²SCAN", "program": "our DFT code", "energy_above_hull_meV_per_atom": 0, "magnetic_order": "antiferromagnetic"}, "notes_on_the_results": {"notes": ["Within 1.5 eV of the Fermi level the density of states, per eV and atom and averaged over about 0.1 eV, is highest (3.28) at the upper end of that range. Within 1.5 eV of the Fermi level it is lowest (0.34) at the lower end of that range."]}, "run_times": {"this_property": ["Our DFT code, r²SCAN single point with density of states (24 atoms, 144 k-points, 800-point k-mesh for the density of states, spin-polarised): 5.1 min on 16 vCPUs (Intel Xeon)."]}}